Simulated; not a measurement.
{"subject": "Diffusion of Ru along the coincidence interface of Rh(111) with β-Si3N4(0001)", "series": ["Solutes and the host's own atoms diffusing along the coincidence interface of Rh(111) with β-Si3N4(0001), in which the moving element changes", "Diffusion of Ru along interfaces of Rh (fcc), in which the liner or cap changes"], "method": "Plane-wave PAW r²SCAN, at a cutoff of 510 eV, with no spin–orbit coupling, zero-point energy, tunnelling or entropy. The periodic cell has 293 sites and one defect, 13.4 Å from its images. Its size is fixed, as are the atoms at its second interface, 10.7 Å away through the Rh and 12.0 Å on the other side. The perfect crystal's cell has 108 sites, and meshes that are about as dense. A learned potential proposed the defect's forms and the hops between them, some of several atoms at once, from 4.4 Å into the Rh, where heights are negative, to 1.0 Å beyond the interface. The guest wasn't tried on the sites of the Si3N4 or inside that, where it may lie lower. An optimiser of ours then relaxed on r²SCAN's forces the forms that might be lowest, and the forms and saddles of the lowest routes, aiming at 0.03 eV/Å, on 2 k-points and with a Gaussian smearing of 0.25 eV. Those runs had no spin. It passed by those of the host's hops that the potential, corrected by the case's DFT results, put about 0.3 eV or more under their route's top. For some lesser hop it found only a path that stays under the route's top, and no saddle. Hops in which atoms pass from site to site in a ring round the cell were left out. Each relaxed hop was traced from end to end, in steps that move no atom by more than about 1 Å, so a short one may have no points but its ends and its top. No frequencies were calculated. Each energy is a single point on 19 k-points, with a search for lower electronic states, extrapolated from a smearing of 0.15 eV. There the program solves a few k-points and interpolates to the rest, and the search's trials take a coarser mesh. The other methods are such single points on r²SCAN's deciding structures, on 19 k-points, scaled to their own volume of Rh: PBEsol (480 eV, lengths × 0.9943) and RPBE (480 eV, lengths × 1.0142). Lengths, charges and moments are r²SCAN's. A route is a chain of hops that carries Ru on without end, at least partly along the named direction, and its migration barrier is its highest point over that defect's lowest form. A guest and its vacancy or extra atom travel together, within about half the cell's width, so routes on which they part are left out. Each activation energy counts from the lowest state in its own cell, so where the interface binds the mover it can have a higher one than the crystal and still carry more. An activation energy adds the cost of forming that defect from the lowest state of Ru in the same cell, with the host's atoms taken from or given to the perfect crystal.", "known_errors": "In random cases without a gap, a second search, twice as hard and on another potential, changed the easiest direction's value by 0.03 eV on average (2% of the mean value), and by over 0.1 eV in 4 of 32, and the other direction's by 0.02 eV on average (1% of the mean value), and by over 0.1 eV in 3 of 32. In tests, mostly of metals' grain boundaries, a new search in a cell of about twice the area changed the easiest direction's value by 0.15 eV on average (8% of the mean value), and by over 0.1 eV in 7 of 12, and the other direction's by 0.13 eV on average (6% of the mean value), and by over 0.1 eV in 3 of 11. One ordered boundary or interface at 0 K isn't a real one, which is more disordered and has many routes.", "lab_check": "This sort missed its lab check, of activation energies along wires' interfaces. Differences between liners or caps were off by 0.39 eV, or 128% of their measured size. Real liners and caps are often amorphous, and ours are crystals.", "clean_interface": {"method": "r²SCAN", "surface_cells_of_wire_and_partner": [25, 3], "angle_between_their_shortest_lattice_vectors_deg": 30.0, "wire_strain_percent": 0, "partner_principal_strains_percent": [2.0, 2.0], "wire_thickness_A": 10.7, "partner_thickness_A": 12.0, "wire_atoms_in_a_full_layer": 25, "wire_atoms_added_at_the_interface": 0, "wires_outer_layers": [{"atoms": 25, "spacing_from_the_partners_first_layer_A": 1.95}], "pairs_across_the_interface": {"Rh-N": {"shortest_A": 2.08, "within_2.56_A": {"pairs_per_nm2": 11.5, "mean_A": 2.2}}, "Rh-Si": {"shortest_A": 2.26, "within_3.04_A": {"pairs_per_nm2": 19.2, "mean_A": 2.67}}}, "work_of_separation_J_m2": 2.5, "work_of_parting_one_layer_within_the_wire_J_m2": 3.88, "found_by": "learned potentials' searches over translations and the number of the wire's atoms, with the lowest forms relaxed in r²SCAN. The orientation and termination were chosen, and the interface was kept sharp."}, "doubts": ["Some of these results are doubtful; see the notes after them."], "in_the_perfect_crystal": [{"defect": "Ru on a site", "searched": {"PET-MAD": {"starts": 5, "forms": 1}, "r²SCAN": {"forms": 1}}, "forms": [{"form": "A", "Ru": {"neighbours_A": {"Rh": [2.67, 2.67, 2.67, 2.67, 2.67, 2.67, 2.67, 2.67, 2.67, 2.67, 2.67, 2.67]}, "next_atom_beyond_those_A": 3.8, "Voronoi_volume_A3": 13.5, "from_the_nearest_Rh_site_A": 0.0, "Bader_charge_e": 0.25}, "over_the_lowest_form_eV": {"r²SCAN": 0.0}}], "lowest_form_over_the_lowest_state_of_Ru_here_eV": {"r²SCAN": 0.0, "PBEsol": 0.0, "RPBE": 0.0}}, {"defect": "Ru in place of Rh, with one Rh vacancy", "searched": {"PET-MAD": {"starts": 20, "forms": 5, "paths": 11}, "r²SCAN": {"forms": 5, "paths": 1}}, "forms": [{"form": "A", "Ru": {"neighbours_A": {"Rh": [2.66, 2.66, 2.66, 2.66, 2.67, 2.67, 2.68, 2.68, 2.68, 2.68, 2.69, 2.69]}, "next_atom_beyond_those_A": 3.79, "Voronoi_volume_A3": 13.6, "from_the_nearest_Rh_site_A": 0.02, "Bader_charge_e": 0.25}, "emptiest_Rh_site_before_it_was_emptied": {"neighbours_A": {"Rh": [2.69, 2.69, 2.69, 2.69, 2.69, 2.69, 2.69, 2.69, 2.69, 2.69, 2.69, 2.69]}, "next_atom_beyond_those_A": 3.8, "Voronoi_volume_A3": 13.7}, "nearest_atom_to_that_site_now_A": 2.64, "Ru_to_that_A": 5.35, "over_the_lowest_form_eV": {"r²SCAN": 0.0}}, {"form": "B", "Ru": {"neighbours_A": {"Rh": [2.66, 2.66, 2.66, 2.66, 2.67, 2.67, 2.67, 2.67, 2.69, 2.69, 2.69, 2.69]}, "next_atom_beyond_those_A": 3.8, "Voronoi_volume_A3": 13.5, "from_the_nearest_Rh_site_A": 0.02, "Bader_charge_e": 0.23}, "emptiest_Rh_site_before_it_was_emptied": {"neighbours_A": {"Rh": [2.69, 2.69, 2.69, 2.69, 2.69, 2.69, 2.69, 2.69, 2.69, 2.69, 2.69, 2.69]}, "next_atom_beyond_those_A": 3.8, "Voronoi_volume_A3": 13.7}, "nearest_atom_to_that_site_now_A": 2.64, "Ru_to_that_A": 3.78, "over_the_lowest_form_eV": {"r²SCAN": 0.02}}, {"form": "C", "Ru": {"neighbours_A": {"Rh": [2.67, 2.67, 2.67, 2.67, 2.67, 2.67, 2.67, 2.68, 2.68, 2.68, 2.69, 2.69]}, "next_atom_beyond_those_A": 3.8, "Voronoi_volume_A3": 13.5, "from_the_nearest_Rh_site_A": 0.0, "Bader_charge_e": 0.24}, "emptiest_Rh_site_before_it_was_emptied": {"neighbours_A": {"Rh": [2.69, 2.69, 2.69, 2.69, 2.69, 2.69, 2.69, 2.69, 2.69, 2.69, 2.69, 2.69]}, "next_atom_beyond_those_A": 3.8, "Voronoi_volume_A3": 13.7}, "nearest_atom_to_that_site_now_A": 2.64, "Ru_to_that_A": 4.65, "over_the_lowest_form_eV": {"r²SCAN": 0.05}}, {"form": "D", "Ru": {"neighbours_A": {"Rh": [2.63, 2.63, 2.64, 2.64, 2.66, 2.66, 2.66, 2.68, 2.68, 2.68, 2.68]}, "next_atom_beyond_those_A": 3.76, "Voronoi_volume_A3": 14.3, "from_the_nearest_Rh_site_A": 0.01, "Bader_charge_e": 0.25}, "emptiest_Rh_site_before_it_was_emptied": {"neighbours_A": {"Rh": [2.69, 2.69, 2.69, 2.69, 2.69, 2.69, 2.69, 2.69, 2.69, 2.69, 2.69, 2.69]}, "next_atom_beyond_those_A": 3.8, "Voronoi_volume_A3": 13.7}, "nearest_atom_to_that_site_now_A": 2.63, "Ru_to_that_A": 2.67, "over_the_lowest_form_eV": {"r²SCAN": 0.08}}], "lowest_form_over_the_lowest_state_of_Ru_here_eV": {"r²SCAN": 1.79, "PBEsol": 2.03, "RPBE": 1.68}, "main_hops": [{"hop": 1, "between_forms": ["D", "D"], "atoms_that_move_A": [["Ru", 2.66]], "Ru_at_the_top": {"neighbours_A": {"Rh": [2.44, 2.44, 2.44, 2.44, 2.88, 2.89, 2.9, 2.9]}, "next_atom_beyond_those_A": 3.53, "Voronoi_volume_A3": 17.0, "Bader_charge_e": 0.4, "moment_muB": 1.63}, "top_over_its_two_ends_eV": {"r²SCAN": [2.04, 2.04]}, "top_over_the_lowest_form_eV": {"r²SCAN": 2.12}}], "lowest_route_in_any_direction": {"hops_in_a_repeat": 4, "repeat_A": 2.69, "highest_hop": 1, "migration_barrier_eV": {"r²SCAN": 2.12, "PBEsol": 2.4, "RPBE": 2.08}}}, {"defect": "Ru as an interstitial, or on a site beside an interstitial Rh atom", "not_calculated": "The learned potential put this defect's forms, and any routes that it found, over 1 eV above another's."}], "at_the_interface": [{"defect": "Ru on a site", "searched": {"PET-MAD": {"starts": 34, "forms": 18}, "r²SCAN": {"forms": 11}}, "forms": [{"form": "A", "Ru": {"height_A": -3.19, "neighbours_A": {"Rh": [2.62, 2.63, 2.66, 2.66, 2.66, 2.67, 2.68, 2.68, 2.69, 2.69, 2.71, 2.72]}, "next_atom_beyond_those_A": 3.76, "Voronoi_volume_A3": 13.5, "from_the_nearest_Rh_site_A": 0.02, "Bader_charge_e": 0.26}, "over_the_lowest_form_eV": {"r²SCAN": 0.0}}, {"form": "B", "Ru": {"height_A": -3.23, "neighbours_A": {"Rh": [2.66, 2.66, 2.66, 2.66, 2.66, 2.66, 2.67, 2.67, 2.67, 2.7, 2.7, 2.7]}, "next_atom_beyond_those_A": 3.76, "Voronoi_volume_A3": 13.5, "from_the_nearest_Rh_site_A": 0.0, "Bader_charge_e": 0.28}, "over_the_lowest_form_eV": {"r²SCAN": 0.01}}, {"form": "C", "Ru": {"height_A": -3.17, "neighbours_A": {"Rh": [2.64, 2.66, 2.67, 2.68, 2.68, 2.68, 2.68, 2.69, 2.71, 2.71, 2.71, 2.72]}, "next_atom_beyond_those_A": 3.66, "Voronoi_volume_A3": 13.7, "from_the_nearest_Rh_site_A": 0.01, "Bader_charge_e": 0.26}, "over_the_lowest_form_eV": {"r²SCAN": 0.07}}], "lowest_form_over_the_lowest_state_of_Ru_here_eV": {"r²SCAN": 0.0, "PBEsol": 0.0, "RPBE": 0.0}}, {"defect": "Ru in place of Rh, with one Rh vacancy", "searched": {"PET-MAD": {"starts": 292, "forms": 268, "paths": 313}, "r²SCAN": {"forms": 38, "paths": 19, "further_tops_looked_at": 7}}, "forms": [{"form": "A", "Ru": {"height_A": -3.11, "neighbours_A": {"Rh": [2.56, 2.65, 2.65, 2.67, 2.68, 2.68, 2.68, 2.68, 2.71, 2.71, 2.72, 2.74]}, "next_atom_beyond_those_A": 3.7, "Voronoi_volume_A3": 13.6, "from_the_nearest_Rh_site_A": 0.14, "Bader_charge_e": 0.26}, "emptiest_Rh_site_before_it_was_emptied": {"height_A": -1.06, "neighbours_A": {"N": [2.18], "Si": [2.34]}, "next_atom_beyond_those_A": 2.64, "Voronoi_volume_A3": 13.1}, "nearest_atom_to_that_site_now_A": 2.08, "Ru_to_that_A": 4.37, "over_the_lowest_form_eV": {"r²SCAN": 0.0}}, {"form": "B", "Ru": {"height_A": -3.14, "neighbours_A": {"Rh": [2.58, 2.62, 2.63, 2.63, 2.65, 2.66, 2.69, 2.71, 2.71, 2.72, 2.75, 2.76]}, "next_atom_beyond_those_A": 3.78, "Voronoi_volume_A3": 13.5, "from_the_nearest_Rh_site_A": 0.05, "Bader_charge_e": 0.24}, "emptiest_Rh_site_before_it_was_emptied": {"height_A": -1.06, "neighbours_A": {"N": [2.18], "Si": [2.34]}, "next_atom_beyond_those_A": 2.64, "Voronoi_volume_A3": 13.1}, "nearest_atom_to_that_site_now_A": 2.07, "Ru_to_that_A": 3.8, "over_the_lowest_form_eV": {"r²SCAN": 0.06}}, {"form": "C", "Ru": {"height_A": -3.16, "neighbours_A": {"Rh": [2.58, 2.64, 2.64, 2.65, 2.65, 2.67, 2.68, 2.68, 2.69, 2.69, 2.71]}, "next_atom_beyond_those_A": 3.7, "Voronoi_volume_A3": 14.3, "from_the_nearest_Rh_site_A": 0.1, "Bader_charge_e": 0.26}, "emptiest_Rh_site_before_it_was_emptied": {"height_A": -1.06, "neighbours_A": {"N": [2.18], "Si": [2.34]}, "next_atom_beyond_those_A": 2.64, "Voronoi_volume_A3": 13.1}, "nearest_atom_to_that_site_now_A": 2.07, "Ru_to_that_A": 2.59, "over_the_lowest_form_eV": {"r²SCAN": 0.07}}, {"form": "D", "Ru": {"height_A": -1.05, "neighbours_A": {"Rh": [2.54, 2.57, 2.59, 2.61, 2.63, 2.72, 2.76, 2.78], "Si": [2.65], "N": [2.95]}, "next_atom_beyond_those_A": 3.22, "Voronoi_volume_A3": 15.2, "from_the_nearest_Rh_site_A": 0.15, "Bader_charge_e": 0.19, "moment_muB": 0.79}, "emptiest_Rh_site_before_it_was_emptied": {"height_A": -1.06, "neighbours_A": {"N": [2.18], "Si": [2.34]}, "next_atom_beyond_those_A": 2.64, "Voronoi_volume_A3": 13.1}, "nearest_atom_to_that_site_now_A": 2.07, "Ru_to_that_A": 2.65, "over_the_lowest_form_eV": {"r²SCAN": 0.48}}, {"form": "E", "Ru": {"height_A": -1.13, "neighbours_A": {"N": [2.21], "Si": [2.39], "Rh": [2.56, 2.61, 2.62, 2.66, 2.67, 2.68, 2.72, 2.76]}, "next_atom_beyond_those_A": 3.03, "Voronoi_volume_A3": 13.7, "from_the_nearest_Rh_site_A": 0.06, "Bader_charge_e": 0.17}, "emptiest_Rh_site_before_it_was_emptied": {"height_A": -1.03, "neighbours_A": {"Rh": [2.61, 2.64, 2.66, 2.66, 2.69, 2.69, 2.69, 2.71, 2.72], "Si": [2.94], "N": [3.04, 3.05]}, "next_atom_beyond_those_A": 3.53, "Voronoi_volume_A3": 15.2}, "nearest_atom_to_that_site_now_A": 2.53, "Ru_to_that_A": 2.71, "over_the_lowest_form_eV": {"r²SCAN": 0.57}}, {"form": "F", "Ru": {"height_A": -0.9, "neighbours_A": {"N": [2.13, 2.82], "Rh": [2.45, 2.58, 2.66, 2.74, 2.81, 2.82, 2.84], "Si": [2.61, 2.68]}, "next_atom_beyond_those_A": 3.17, "Voronoi_volume_A3": 14.2, "from_the_nearest_Rh_site_A": 0.32, "Bader_charge_e": 0.35, "moment_muB": 0.93}, "emptiest_Rh_site_before_it_was_emptied": {"height_A": -0.85, "neighbours_A": {"N": [2.11]}, "next_atom_beyond_those_A": 2.63, "Voronoi_volume_A3": 14.3}, "nearest_atom_to_that_site_now_A": 2.23, "Ru_to_that_A": 2.32, "over_the_lowest_form_eV": {"r²SCAN": 1.31}}, {"form": "G", "Ru": {"height_A": -0.9, "neighbours_A": {"N": [2.23, 2.87], "Si": [2.47, 2.92], "Rh": [2.52, 2.57, 2.61, 2.66, 2.7, 2.71, 2.83, 2.89]}, "next_atom_beyond_those_A": 3.57, "Voronoi_volume_A3": 13.7, "from_the_nearest_Rh_site_A": 0.07, "Bader_charge_e": 0.16}, "emptiest_Rh_site_before_it_was_emptied": {"height_A": -1.17, "neighbours_A": {"Si": [2.26], "Rh": [2.57, 2.58, 2.63, 2.64, 2.65, 2.67, 2.67, 2.68, 2.88]}, "next_atom_beyond_those_A": 3.03, "Voronoi_volume_A3": 13.5}, "nearest_atom_to_that_site_now_A": 2.07, "Ru_to_that_A": 2.86, "over_the_lowest_form_eV": {"r²SCAN": 1.48}}], "lowest_form_over_the_lowest_state_of_Ru_here_eV": {"r²SCAN": 0.73, "PBEsol": 0.75, "RPBE": 0.71}, "main_hops": [{"hop": 1, "between_forms": ["D", "E"], "atoms_that_move_A": [["Ru", 2.64]], "Ru_at_the_top": {"height_A": -1.35, "neighbours_A": {"Si": [2.35], "Rh": [2.43, 2.48, 2.55, 2.66, 2.71, 2.85, 2.86, 2.99]}, "next_atom_beyond_those_A": 3.03, "Voronoi_volume_A3": 15.5, "Bader_charge_e": -0.04, "moment_muB": 0.72}, "top_over_its_two_ends_eV": {"r²SCAN": [1.31, 1.22]}, "top_over_the_lowest_form_eV": {"r²SCAN": 1.79}}, {"hop": 2, "between_forms": ["F", "G"], "atoms_that_move_A": [["Rh", 2.61]], "Rh_at_the_top": {"height_A": -0.88, "neighbours_A": {"N": [2.13], "Si": [2.29], "Ru": [2.49], "Rh": [2.52, 2.54]}, "next_atom_beyond_those_A": 2.98, "Voronoi_volume_A3": 17.3, "Bader_charge_e": -0.14, "moment_muB": 0.09}, "top_over_its_two_ends_eV": {"r²SCAN": [1.1, 0.92]}, "top_over_the_lowest_form_eV": {"r²SCAN": 2.41}}], "lowest_route_along_[-101]": {"hops_in_a_repeat": 32, "repeat_A": {"[-101]": 6.72, "[1-21]": 11.63}, "highest_hop": 2, "migration_barrier_eV": {"r²SCAN": 2.41, "PBEsol": 2.6, "RPBE": 2.18}}, "lowest_route_along_[1-21]": {"hops_in_a_repeat": 32, "repeat_A": {"[-101]": 6.72, "[1-21]": 11.63}, "highest_hop": 2, "migration_barrier_eV": {"r²SCAN": 2.41, "PBEsol": 2.6, "RPBE": 2.18}}}, {"defect": "Ru as an interstitial, or on a site beside an interstitial Rh atom", "searched": {"PET-MAD": {"starts": 268, "forms": 110, "paths": 950}, "r²SCAN": {"forms": 23, "paths": 7, "further_tops_looked_at": 6}}, "forms": [{"form": "A", "Ru": {"height_A": -1.13, "neighbours_A": {"Rh": [2.53, 2.56, 2.56, 2.57, 2.57, 2.58, 2.69, 2.75, 2.75]}, "next_atom_beyond_those_A": 3.14, "Voronoi_volume_A3": 14.8, "from_the_nearest_Rh_site_A": 0.08, "Bader_charge_e": 0.29}, "Rh_atom_farthest_off_a_site": {"height_A": 0.98, "neighbours_A": {"N": [2.02, 2.18, 2.19]}, "next_atom_beyond_those_A": 2.44, "Voronoi_volume_A3": 14.0, "from_the_nearest_Rh_site_A": 2.41}, "Ru_to_that_A": 4.89, "host_atoms_well_off_their_sites": 2, "over_the_lowest_form_eV": {"r²SCAN": 0.0}}, {"form": "B", "Ru": {"height_A": 0.57, "neighbours_A": {"N": [2.04, 2.11, 2.12], "Rh": [2.35, 2.41], "Si": [2.4]}, "next_atom_beyond_those_A": 2.67, "Voronoi_volume_A3": 11.2, "from_the_nearest_Rh_site_A": 1.96, "Bader_charge_e": 0.64}, "over_the_lowest_form_eV": {"r²SCAN": 2.16}}], "lowest_form_over_the_lowest_state_of_Ru_here_eV": {"r²SCAN": 0.89, "PBEsol": 0.88, "RPBE": 0.9}, "main_hops": [{"hop": 1, "between_forms": ["one that isn't listed", "one that isn't listed"], "atoms_that_move_A": [["Rh", 3.73]], "Rh_at_the_top": {"height_A": 0.74, "neighbours_A": {"N": [2.1, 2.19, 2.47], "Si": [2.24, 2.51, 2.56], "Ru": [2.3]}, "next_atom_beyond_those_A": 2.71, "Voronoi_volume_A3": 12.2, "Bader_charge_e": -0.11}, "top_over_the_lowest_form_eV": {"r²SCAN": 3.0}}, {"hop": 2, "between_forms": ["B", "B"], "atoms_that_move_A": [["Ru", 1.7]], "Ru_at_the_top": {"height_A": 0.25, "neighbours_A": {"N": [2.06, 2.17], "Rh": [2.21, 2.34, 2.35]}, "next_atom_beyond_those_A": 2.68, "Voronoi_volume_A3": 12.7, "Bader_charge_e": 0.62, "moment_muB": 0.75}, "top_over_its_two_ends_eV": {"r²SCAN": [0.93, 0.93]}, "top_over_the_lowest_form_eV": {"r²SCAN": 3.09}}], "lowest_route_along_[-101]": {"hops_in_a_repeat": 13, "repeat_A": {"[-101]": 13.44, "[1-21]": 0.0}, "highest_hop": 2, "migration_barrier_eV": {"r²SCAN": 3.09, "PBEsol": 3.43, "RPBE": 2.76}}, "lowest_route_along_[1-21]": {"hops_in_a_repeat": 13, "repeat_A": {"[-101]": 6.72, "[1-21]": 11.64}, "highest_hop": 2, "migration_barrier_eV": {"r²SCAN": 3.09, "PBEsol": 3.43, "RPBE": 2.76}}}], "result": {"in the perfect crystal": {"carried_in_r²SCAN_by": "Ru in place of Rh, with one Rh vacancy", "activation_energy_eV": {"r²SCAN": 3.91, "PBEsol": 4.44, "RPBE": 3.76}}, "along [-101]": {"carried_in_r²SCAN_by": "Ru in place of Rh, with one Rh vacancy", "activation_energy_eV": {"r²SCAN": 3.14, "PBEsol": 3.35, "RPBE": 2.89}}, "along [1-21]": {"carried_in_r²SCAN_by": "Ru in place of Rh, with one Rh vacancy", "activation_energy_eV": {"r²SCAN": 3.14, "PBEsol": 3.35, "RPBE": 2.89}}, "segregation_energy_eV_negative_if_bound": {"r²SCAN": -0.07, "PBEsol": -0.09, "RPBE": -0.06}, "easiest_top_over_the_lowest_state_in_the_perfect_crystal_eV": {"r²SCAN": 3.07, "PBEsol": 3.27, "RPBE": 2.83}, "easiest_direction_less_the_perfect_crystal_eV": {"r²SCAN": -0.77, "PBEsol": -1.08, "RPBE": -0.86}, "agreement": "The methods agree on the sign. In r²SCAN, PBEsol and RPBE the activation energy is lower along the interface. They span 0.31 eV, or 29% of the largest.", "with_the_segregation_energy_counted": {"about": "That difference plus the segregation energy is the change in the activation energy of the flux of Ru, while it's dilute and in equilibrium with the perfect crystal. A strongly bound one soon fills its sites, and then gains less.", "easiest_direction_less_the_perfect_crystal_eV": {"r²SCAN": -0.84, "PBEsol": -1.17, "RPBE": -0.93}, "agreement": "The methods agree on the sign. In r²SCAN, PBEsol and RPBE that flux has a lower activation energy along the interface. They span 0.33 eV, or 28% of the largest."}, "log10_rates": {"about": "The common logarithm of (kT/h) exp(−E/kT), per second, with that activation energy as E. The prefactor is assumed, and entropies and correlation are left out, so it may be off by a few powers of ten.", "at_100_C": {"easiest direction": {"r²SCAN": -29.5, "PBEsol": -32.4, "RPBE": -26.1, "spread": 6.3}, "perfect crystal": {"r²SCAN": -39.9, "PBEsol": -47.1, "RPBE": -37.9, "spread": 9.2}}, "at_400_C": {"easiest direction": {"r²SCAN": -10.4, "PBEsol": -11.9, "RPBE": -8.5, "spread": 3.4}, "perfect crystal": {"r²SCAN": -16.1, "PBEsol": -20.1, "RPBE": -15.0, "spread": 5.1}}}}, "structures": {"of": "Ru in place of Rh, with one Rh vacancy, at the interface, relaxed in r²SCAN", "cell_A": [[13.4368, 0.0, 0.0], [-6.7184, 11.6366, 0.0], [0.0, 0.0, 22.7301]], "interface_at_z_A": 11.37, "symbols": "Si Si Si N N N N Si Si Si N N N N Si Si Si N N N N Si Si Si N N N N Si Si Si N N N N Si Si Si N N N N Rh Rh Rh Rh Rh Rh Rh Rh Rh Rh Rh Rh Rh Rh Rh Rh Rh Rh Rh Rh Rh Rh Rh Rh Rh Si Si Si N N N N Si Si Si N N N N Si Si Si N N N N Si Si Si N N N N Si Si Si N N N N Si Si Si N N N N Si Si Si N N N N Si Si Si N N N N Si Si Si N N N N Si Si Si N N N N Si Si Si N N N N Si Si Si N N N N Si Si Si N N N N Si Si Si N N N N Si Si Si N N N N Si Si Si N N N N Si Si Si N N N N Si Si Si N N N N Rh Rh Rh Rh Rh Rh Rh Rh Rh Rh Rh Rh Rh Rh Rh Rh Rh Rh Rh Rh Rh Rh Rh Rh Rh Rh Rh Rh Rh Rh Rh Rh Rh Rh Rh Rh Rh Rh Rh Rh Rh Rh Rh Rh Rh Rh Rh Rh Rh Rh Rh Rh Rh Rh Rh Rh Rh Rh Rh Rh Rh Rh Rh Rh Rh Rh Rh Rh Rh Rh Rh Rh Rh Rh Rh Rh Rh Rh Rh Rh Rh Rh Rh Rh Rh Rh Rh Rh Rh Rh Rh Rh Rh Rh Rh Rh Rh Rh Ru", "lowest_form_A": [[5.54, 6.32, 21.01], [5.15, 9.35, 21.0], [2.75, 7.55, 20.96], [4.5, 7.74, 21.07], [11.21, 1.06, 20.9], [6.91, 1.42, 20.9], [2.03, 9.16, 20.9], [-1.2, 10.26, 21.0], [5.16, 1.6, 20.96], [-4.02, 11.43, 21.01], [-2.27, 11.63, 21.07], [4.49, 4.95, 20.89], [0.19, 5.29, 20.89], [2.04, 1.4, 20.89], [-1.2, 2.49, 20.96], [-1.53, 5.52, 21.01], [9.48, 3.67, 21.0], [-2.23, 3.91, 21.07], [-2.25, 8.87, 20.9], [6.88, 9.14, 20.9], [8.8, 5.27, 20.9], [7.87, 1.4, 22.33], [1.57, 10.0, 22.33], [10.71, 0.25, 22.33], [8.96, 0.0, 22.29], [2.17, 6.68, 22.28], [6.59, 6.1, 22.42], [4.6, 10.22, 22.42], [1.18, 5.32, 22.3], [1.52, 2.25, 22.3], [4.01, 4.08, 22.3], [2.24, 3.88, 22.2], [-4.73, 10.64, 22.42], [-0.17, 10.3, 22.42], [4.7, 2.54, 22.28], [7.78, 9.15, 22.37], [8.34, 6.04, 22.37], [-2.68, 8.09, 22.37], [-4.48, 7.76, 22.28], [9.01, 2.75, 22.42], [-0.16, 2.42, 22.28], [-1.86, 6.54, 22.42], [-5.71, 11.63, 1.37], [-0.47, 2.35, 1.54], [-1.8, 4.59, 1.66], [-3.11, 6.84, 1.65], [-4.36, 9.4, 1.65], [3.65, 0.03, 1.66], [2.27, 2.32, 1.72], [0.87, 4.64, 1.72], [-0.51, 6.89, 1.37], [-1.77, 9.26, 1.48], [-0.43, 11.61, 1.4], [4.92, 2.31, 1.54], [3.58, 4.69, 1.72], [2.26, 6.99, 1.54], [0.9, 9.22, 1.62], [8.96, 0.0, 1.68], [7.53, 2.38, 1.62], [6.22, 4.76, 1.37], [4.87, 7.02, 1.66], [3.6, 9.34, 1.4], [11.73, 0.05, 1.62], [10.27, 2.33, 1.4], [8.9, 4.66, 1.48], [7.47, 7.04, 1.65], [6.3, 9.36, 1.48], [5.62, 6.38, 12.33], [5.21, 9.53, 12.32], [2.83, 7.55, 12.35], [4.6, 7.85, 12.38], [11.25, 1.24, 12.4], [6.78, 1.49, 12.37], [2.18, 9.14, 12.35], [-1.09, 10.4, 12.13], [5.11, 1.8, 12.33], [-4.03, 11.47, 12.3], [-2.28, 11.78, 12.2], [4.49, 5.04, 12.3], [0.14, 5.27, 12.27], [1.9, 1.37, 12.34], [-1.22, 2.63, 12.39], [-1.58, 5.58, 12.3], [9.28, 3.78, 12.34], [11.06, 3.98, 12.39], [-2.11, 8.92, 12.16], [6.94, 9.35, 12.25], [8.71, 5.39, 12.33], [7.88, 1.45, 13.67], [1.54, 10.08, 13.64], [10.69, 0.29, 13.68], [8.95, 0.06, 13.6], [2.24, 6.71, 13.75], [6.53, 6.41, 13.79], [4.72, 10.34, 13.76], [1.18, 5.31, 13.67], [1.51, 2.32, 13.7], [3.94, 4.16, 13.71], [2.22, 3.92, 13.6], [-4.44, 10.63, 13.76], [-0.21, 10.29, 13.67], [4.63, 2.57, 13.79], [7.95, 9.27, 13.68], [8.27, 6.27, 13.72], [-2.69, 8.06, 13.62], [-4.45, 7.86, 13.61], [8.87, 2.9, 13.75], [-0.21, 2.59, 13.8], [-2.01, 6.45, 13.74], [5.51, 6.4, 15.2], [5.19, 9.43, 15.17], [2.71, 7.62, 15.17], [4.46, 7.82, 15.15], [11.18, 1.1, 15.18], [6.93, 1.48, 15.16], [1.98, 9.22, 15.13], [-1.19, 10.28, 15.12], [5.19, 1.67, 15.18], [-3.98, 11.51, 15.18], [4.49, 0.06, 15.13], [4.47, 4.98, 15.17], [0.21, 5.37, 15.14], [1.99, 1.46, 15.16], [-1.23, 2.52, 15.2], [-1.54, 5.56, 15.17], [9.42, 3.75, 15.18], [11.18, 3.95, 15.15], [-2.21, 8.85, 15.12], [6.95, 9.25, 15.14], [8.73, 5.37, 15.17], [7.91, 1.46, 16.59], [1.52, 10.07, 16.58], [10.7, 0.23, 16.6], [8.95, 0.04, 16.58], [2.22, 6.77, 16.6], [6.49, 6.37, 16.64], [4.71, 10.26, 16.62], [1.19, 5.34, 16.58], [1.52, 2.31, 16.6], [3.98, 4.11, 16.6], [2.23, 3.92, 16.58], [-4.49, 10.65, 16.62], [-0.23, 10.25, 16.59], [4.71, 2.51, 16.62], [7.92, 9.22, 16.59], [8.25, 6.2, 16.61], [-2.73, 8.01, 16.57], [-4.48, 7.81, 16.58], [8.93, 2.9, 16.62], [-0.23, 2.49, 16.63], [-2.0, 6.4, 16.62], [5.52, 6.37, 18.09], [5.18, 9.39, 18.07], [2.72, 7.6, 18.05], [4.48, 7.78, 18.08], [11.2, 1.06, 18.05], [6.94, 1.47, 18.04], [1.99, 9.2, 18.03], [-1.2, 10.25, 18.05], [5.18, 1.64, 18.06], [-3.99, 11.47, 18.08], [4.47, 0.03, 18.08], [4.49, 4.94, 18.05], [0.21, 5.35, 18.03], [1.99, 1.44, 18.04], [-1.21, 2.49, 18.07], [-1.54, 5.53, 18.07], [9.44, 3.72, 18.07], [-2.25, 3.92, 18.08], [-2.23, 8.82, 18.03], [6.94, 9.23, 18.04], [8.72, 5.32, 18.05], [7.92, 1.44, 19.48], [1.52, 10.04, 19.48], [10.7, 0.19, 19.48], [8.95, 0.01, 19.51], [2.23, 6.74, 19.48], [6.51, 6.33, 19.54], [4.7, 10.22, 19.52], [1.2, 5.32, 19.47], [1.52, 2.28, 19.48], [3.99, 4.08, 19.48], [2.24, 3.89, 19.49], [-4.5, 10.62, 19.52], [-0.23, 10.23, 19.52], [4.71, 2.47, 19.5], [7.91, 9.19, 19.48], [8.26, 6.16, 19.5], [-2.73, 7.98, 19.48], [-4.48, 7.78, 19.51], [8.96, 2.86, 19.52], [-0.23, 2.47, 19.5], [-2.01, 6.38, 19.53], [-4.47, 10.85, 3.8], [0.9, 1.51, 3.78], [-0.47, 3.81, 3.82], [-1.78, 6.17, 3.81], [-3.1, 8.49, 3.74], [-1.77, 10.84, 3.81], [3.62, 1.53, 3.83], [2.24, 3.85, 3.89], [0.89, 6.2, 3.78], [-0.45, 8.49, 3.81], [0.88, 10.83, 3.8], [6.28, 1.51, 3.69], [4.96, 3.86, 3.76], [3.56, 6.22, 3.83], [2.25, 8.54, 3.69], [3.59, 10.83, 3.81], [8.95, 1.53, 3.82], [7.61, 3.86, 3.81], [6.26, 6.18, 3.8], [4.91, 8.53, 3.8], [6.28, 10.84, 3.82], [11.62, 1.53, 3.7], [10.3, 3.83, 3.8], [8.93, 6.16, 3.75], [7.61, 8.55, 3.75], [-3.13, 10.03, 5.97], [2.24, 0.75, 5.98], [0.9, 3.06, 6.04], [-0.42, 5.39, 5.97], [-1.78, 7.71, 5.98], [-0.46, 10.04, 5.99], [4.95, 0.73, 5.99], [3.58, 3.03, 6.05], [2.26, 5.41, 6.01], [0.9, 7.73, 5.99], [2.22, 10.04, 5.96], [7.62, 0.74, 5.98], [6.28, 3.04, 5.98], [4.92, 5.36, 5.96], [3.57, 7.74, 5.99], [4.93, 10.04, 6.01], [10.32, 0.73, 5.96], [8.97, 3.07, 5.99], [7.61, 5.39, 5.97], [6.28, 7.73, 5.97], [-5.82, 10.06, 5.98], [12.98, 0.74, 6.0], [11.66, 3.03, 5.99], [10.3, 5.39, 5.96], [-4.48, 7.72, 5.89], [-1.82, 9.27, 8.2], [3.6, -0.06, 8.14], [0.93, 4.59, 8.18], [-0.42, 6.95, 8.16], [0.82, 9.27, 8.19], [6.26, -0.05, 8.22], [4.96, 2.27, 8.23], [3.6, 4.58, 8.18], [2.24, 6.91, 8.28], [3.54, 9.23, 8.17], [8.96, -0.07, 8.16], [7.68, 2.3, 8.17], [6.28, 4.57, 8.13], [4.93, 6.89, 8.1], [6.27, 9.22, 8.18], [4.95, 11.52, 8.24], [10.35, 2.24, 8.16], [9.0, 4.61, 8.18], [7.64, 6.95, 8.15], [-4.48, 9.22, 8.13], [0.89, -0.03, 8.14], [-0.4, 2.27, 8.28], [-1.74, 4.61, 8.1], [-3.18, 6.95, 8.13], [-0.61, 8.5, 10.5], [3.65, 1.39, 10.36], [2.29, 3.75, 10.33], [0.83, 6.12, 10.48], [2.07, 8.52, 10.36], [0.71, 10.78, 10.4], [6.46, 1.54, 10.33], [4.99, 3.8, 10.63], [3.5, 6.01, 10.55], [4.8, 8.33, 10.29], [3.59, 10.72, 10.4], [9.03, 1.46, 10.31], [7.71, 3.81, 10.4], [6.32, 6.11, 10.19], [7.58, 8.43, 10.48], [6.3, 10.72, 10.5], [11.65, 1.35, 10.38], [10.47, 3.78, 10.31], [8.96, 6.14, 10.45], [-3.2, 8.5, 10.42], [-4.51, 10.73, 10.19], [0.99, 1.43, 10.49], [-0.29, 3.76, 10.53], [-1.84, 6.19, 10.16], [2.28, 2.25, 8.26]], "top_of_the_easiest_route_A": [[5.54, 6.32, 21.01], [5.15, 9.35, 21.0], [2.75, 7.55, 20.96], [4.5, 7.74, 21.07], [11.21, 1.06, 20.9], [6.91, 1.42, 20.9], [2.03, 9.16, 20.9], [-1.2, 10.26, 21.0], [5.16, 1.6, 20.96], [-4.02, 11.43, 21.01], [-2.27, 11.63, 21.07], [4.49, 4.95, 20.89], [0.19, 5.29, 20.89], [2.04, 1.4, 20.89], [-1.2, 2.49, 20.96], [-1.53, 5.52, 21.01], [9.48, 3.67, 21.0], [-2.23, 3.91, 21.07], [-2.25, 8.87, 20.9], [6.88, 9.14, 20.9], [8.8, 5.27, 20.9], [7.87, 1.4, 22.33], [1.57, 10.0, 22.33], [10.71, 0.25, 22.33], [8.96, 0.0, 22.29], [2.17, 6.68, 22.28], [6.59, 6.1, 22.42], [4.6, 10.22, 22.42], [1.18, 5.32, 22.3], [1.52, 2.25, 22.3], [4.01, 4.08, 22.3], [2.24, 3.88, 22.2], [-4.73, 10.64, 22.42], [-0.17, 10.3, 22.42], [4.7, 2.54, 22.28], [7.78, 9.15, 22.37], [8.34, 6.04, 22.37], [-2.68, 8.09, 22.37], [-4.48, 7.76, 22.28], [9.01, 2.75, 22.42], [-0.16, 2.42, 22.28], [-1.86, 6.54, 22.42], [-5.71, 11.63, 1.37], [-0.47, 2.35, 1.54], [-1.8, 4.59, 1.66], [-3.11, 6.84, 1.65], [-4.36, 9.4, 1.65], [3.65, 0.03, 1.66], [2.27, 2.32, 1.72], [0.87, 4.64, 1.72], [-0.51, 6.89, 1.37], [-1.77, 9.26, 1.48], [-0.43, 11.61, 1.4], [4.92, 2.31, 1.54], [3.58, 4.69, 1.72], [2.26, 6.99, 1.54], [0.9, 9.22, 1.62], [8.96, 0.0, 1.68], [7.53, 2.38, 1.62], [6.22, 4.76, 1.37], [4.87, 7.02, 1.66], [3.6, 9.34, 1.4], [11.73, 0.05, 1.62], [10.27, 2.33, 1.4], [8.9, 4.66, 1.48], [7.47, 7.04, 1.65], [6.3, 9.36, 1.48], [5.62, 6.34, 12.32], [5.31, 9.46, 12.32], [2.85, 7.49, 12.38], [4.62, 7.82, 12.39], [11.28, 1.17, 12.37], [6.8, 1.32, 12.38], [2.16, 9.04, 12.4], [-1.07, 10.08, 12.32], [5.1, 1.53, 12.4], [-3.94, 11.32, 12.32], [-2.19, 11.45, 12.38], [4.51, 5.0, 12.28], [0.17, 5.23, 12.27], [2.27, 1.35, 12.27], [-1.17, 2.57, 12.35], [-1.55, 5.52, 12.3], [9.32, 3.67, 12.32], [11.09, 3.93, 12.38], [-2.13, 8.7, 12.26], [7.01, 9.23, 12.28], [8.63, 5.25, 12.27], [7.9, 1.36, 13.67], [1.61, 9.99, 13.68], [10.73, 0.22, 13.66], [8.99, -0.02, 13.61], [2.28, 6.63, 13.77], [6.54, 6.34, 13.78], [4.76, 10.28, 13.74], [1.22, 5.24, 13.67], [1.6, 2.24, 13.64], [4.0, 4.07, 13.67], [2.27, 3.85, 13.57], [-4.44, 10.54, 13.77], [-0.14, 10.13, 13.76], [4.68, 2.46, 13.79], [7.97, 9.14, 13.71], [8.26, 6.14, 13.7], [-2.7, 7.9, 13.69], [-4.44, 7.73, 13.65], [8.9, 2.81, 13.75], [-0.14, 2.46, 13.74], [-2.0, 6.33, 13.77], [5.53, 6.33, 15.19], [5.22, 9.37, 15.17], [2.74, 7.55, 15.19], [4.49, 7.75, 15.15], [11.22, 1.03, 15.16], [6.96, 1.4, 15.17], [2.05, 9.16, 15.18], [-1.17, 10.19, 15.17], [5.22, 1.6, 15.2], [-3.95, 11.43, 15.18], [4.51, -0.02, 15.15], [4.51, 4.9, 15.15], [0.25, 5.28, 15.14], [2.03, 1.39, 15.14], [-1.17, 2.43, 15.17], [-1.5, 5.46, 15.18], [9.46, 3.66, 15.17], [11.22, 3.85, 15.14], [-2.21, 8.77, 15.15], [6.97, 9.17, 15.16], [8.75, 5.28, 15.16], [7.94, 1.4, 16.6], [1.55, 10.02, 16.6], [10.72, 0.18, 16.59], [8.98, -0.01, 16.59], [2.24, 6.71, 16.62], [6.51, 6.31, 16.63], [4.74, 10.22, 16.62], [1.22, 5.28, 16.59], [1.55, 2.25, 16.58], [4.01, 4.06, 16.59], [2.26, 3.86, 16.57], [-4.47, 10.6, 16.63], [-0.2, 10.18, 16.63], [4.73, 2.46, 16.62], [7.94, 9.16, 16.6], [8.26, 6.13, 16.6], [-2.71, 7.93, 16.6], [-4.46, 7.74, 16.6], [8.96, 2.84, 16.62], [-0.2, 2.43, 16.61], [-1.99, 6.33, 16.62], [5.53, 6.33, 18.08], [5.2, 9.36, 18.07], [2.74, 7.56, 18.06], [4.49, 7.75, 18.08], [11.22, 1.02, 18.04], [6.96, 1.43, 18.05], [2.01, 9.16, 18.05], [-1.19, 10.21, 18.07], [5.2, 1.6, 18.07], [-3.98, 11.43, 18.08], [4.49, -0.01, 18.08], [4.51, 4.9, 18.04], [0.23, 5.31, 18.04], [2.01, 1.4, 18.04], [-1.19, 2.45, 18.05], [-1.52, 5.48, 18.08], [9.46, 3.68, 18.07], [-2.23, 3.87, 18.08], [-2.21, 8.78, 18.04], [6.95, 9.19, 18.05], [8.73, 5.28, 18.05], [7.93, 1.42, 19.48], [1.53, 10.03, 19.48], [10.71, 0.18, 19.48], [8.96, -0.0, 19.51], [2.24, 6.72, 19.5], [6.51, 6.32, 19.53], [4.71, 10.21, 19.52], [1.2, 5.3, 19.48], [1.53, 2.26, 19.47], [4.0, 4.06, 19.48], [2.24, 3.88, 19.49], [-4.5, 10.6, 19.53], [-0.22, 10.22, 19.52], [4.71, 2.46, 19.49], [7.92, 9.17, 19.49], [8.26, 6.14, 19.49], [-2.73, 7.96, 19.49], [-4.47, 7.76, 19.51], [8.97, 2.84, 19.52], [-0.22, 2.45, 19.49], [-2.0, 6.35, 19.53], [-4.48, 10.88, 3.8], [0.87, 1.54, 3.76], [-0.48, 3.85, 3.83], [-1.79, 6.21, 3.79], [-3.11, 8.53, 3.76], [-1.79, 10.88, 3.82], [3.61, 1.56, 3.83], [2.23, 3.88, 3.87], [0.87, 6.24, 3.76], [-0.46, 8.54, 3.82], [0.87, 10.86, 3.8], [6.27, 1.54, 3.7], [4.93, 3.88, 3.77], [3.55, 6.25, 3.82], [2.24, 8.56, 3.7], [3.58, 10.86, 3.8], [8.94, 1.58, 3.79], [7.6, 3.9, 3.8], [6.24, 6.21, 3.79], [4.9, 8.56, 3.79], [6.27, 10.86, 3.8], [11.61, 1.56, 3.69], [10.3, 3.87, 3.81], [8.92, 6.21, 3.76], [7.6, 8.58, 3.75], [-3.16, 10.11, 6.01], [2.2, 0.8, 5.96], [0.86, 3.11, 6.01], [-0.44, 5.45, 5.96], [-1.8, 7.77, 5.98], [-0.48, 10.1, 6.01], [4.92, 0.81, 6.01], [3.58, 3.1, 6.01], [2.23, 5.46, 6.01], [0.88, 7.78, 6.0], [2.2, 10.09, 5.96], [7.6, 0.8, 5.96], [6.27, 3.11, 5.97], [4.91, 5.43, 5.96], [3.54, 7.79, 5.99], [4.91, 10.08, 5.99], [10.28, 0.78, 5.95], [8.95, 3.13, 5.99], [7.59, 5.44, 5.97], [6.26, 7.78, 5.96], [-5.84, 10.1, 5.97], [12.95, 0.79, 5.96], [11.63, 3.09, 6.0], [10.28, 5.46, 5.97], [-4.49, 7.79, 5.91], [-1.87, 9.37, 8.2], [3.47, 0.07, 8.19], [2.18, 2.32, 8.19], [0.88, 4.66, 8.17], [-0.46, 7.01, 8.15], [0.8, 9.34, 8.23], [6.24, 0.06, 8.16], [4.91, 2.38, 8.27], [3.57, 4.66, 8.15], [2.2, 6.98, 8.27], [3.5, 9.3, 8.16], [8.92, 0.02, 8.14], [7.62, 2.4, 8.19], [6.26, 4.66, 8.14], [4.89, 6.96, 8.1], [6.22, 9.27, 8.18], [4.9, 11.6, 8.17], [10.3, 2.32, 8.15], [8.98, 4.7, 8.18], [7.64, 7.04, 8.12], [-4.52, 9.35, 8.24], [0.82, -0.01, 8.1], [-0.47, 2.33, 8.23], [-1.77, 4.7, 8.11], [-3.2, 7.05, 8.14], [-0.56, 8.58, 10.5], [-1.92, 11.04, 10.28], [2.24, 3.86, 10.29], [0.77, 6.19, 10.5], [2.07, 8.61, 10.38], [0.8, 10.92, 10.36], [6.36, 1.67, 10.35], [4.98, 4.0, 10.49], [3.42, 6.12, 10.5], [4.76, 8.4, 10.31], [3.49, 10.83, 10.31], [8.99, 1.59, 10.33], [7.68, 3.95, 10.47], [6.35, 6.26, 10.19], [7.58, 8.53, 10.42], [6.15, 10.74, 10.36], [11.62, 1.41, 10.34], [10.49, 3.84, 10.29], [8.98, 6.23, 10.46], [-3.18, 8.6, 10.44], [-5.12, 12.03, 10.49], [-0.25, 3.72, 10.5], [-1.86, 6.29, 10.2], [3.64, 1.83, 10.54]]}, "notes_on_the_results": {"doubts": ["For Ru in place of Rh, with one Rh vacancy, in the perfect crystal: the final single point at its highest point in any direction is magnetic, which lowers it by 0.15 eV in r²SCAN, and it wasn't relaxed in that state."]}, "run_times": ["search for forms and paths on the learned potential PET-MAD, 23 runs (107 to 294 atoms): 2 to 3,655 s each on 8 vCPUs (AMD EPYC, AMD EPYC 9755, Intel Xeon).", "search for forms and paths on the learned potential PET-MAD, 3 runs (292 to 294 atoms): 46 to 21,168 s each on 16 vCPUs (AMD EPYC, AMD EPYC 9755, Intel Xeon).", "force constants on the learned potential PET-MAD, from which DFT's optimiser starts, 29 runs (292 to 294 atoms): 110 to 1,097 s each on 8 vCPUs (AMD EPYC, AMD EPYC 9755, Intel Xeon).", "r²SCAN relaxations of forms, paths and saddles in the DFT code, 32 runs (292 to 294 atoms): 13 to 220 s each on one H100.", "r²SCAN single point, with a search for lower electronic states, in the DFT code, 23 runs (107 to 294 atoms): 38 to 161 s each on one H100.", "PBEsol stresses of the perfect crystal, for its lattice, in the DFT code (1 atoms): 6 s on 16 vCPUs (AMD EPYC).", "PBEsol single point, with a search for lower electronic states, in the DFT code, 11 runs (107 to 294 atoms): 25 to 57 s each on one H100.", "RPBE stresses of the perfect crystal, for its lattice, in the DFT code (1 atoms): 5 s on 16 vCPUs (AMD EPYC).", "RPBE single point, with a search for lower electronic states, in the DFT code, 11 runs (107 to 294 atoms): 28 to 77 s each on one H100.", "r²SCAN single point, with a search for lower electronic states, in the DFT code (293 atoms): 112 s on one H200.", "PBEsol single point, with a search for lower electronic states, in the DFT code, 2 runs (108 to 293 atoms): 21 to 47 s each on one H200.", "RPBE single point, with a search for lower electronic states, in the DFT code, 2 runs (108 to 293 atoms): 22 to 56 s each on one H200.", "r²SCAN relaxations of forms, paths and saddles in the DFT code, 6 runs (107 to 108 atoms): 222 to 502 s each on 8 vCPUs (AMD EPYC)."]}